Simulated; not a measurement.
{"material": "amorphous Si₄₄Y₃₄Mg₁₂La₁₀ oxide", "family": "silicate, aluminate and oxynitride glasses", "design": {"Al": 0, "Mg": 12, "Sr": 0, "La": 10, "Y": 34, "Sc": 0, "Ta": 0, "Ti": 0, "nitrogen": 0}, "nominal_atomic_percent": {"Si": 16.54, "Y": 12.78, "Mg": 4.51, "La": 3.76, "O": 62.41}, "method": "One small cell of this glass, which a learned potential quenched from the melt. r²SCAN in the DFT code relaxed the atoms without spin, in a cell whose volume the potential had set, and HSE06 was run on the result. A gap lies between a cell's highest filled and lowest empty levels at Γ, so tail and defect states count. The formation energy is from the elements' crystals and O₂ and N₂ molecules, with no correction. The quench is many orders of magnitude faster than any real melt's, and the glass has no hydrogen or pores, so a deposited film may be denser or lighter. This composition may crystallise or unmix when it is really melted.", "check_against_measurements": "None of these values has been checked against measurements.", "atoms_in_the_cell": {"La": 3, "Mg": 4, "O": 51, "Si": 13, "Y": 11}, "shows_crystalline_order": false, "formation_energy_ev_per_atom": -3.362, "r2scan_gap_ev": 4.33, "hse06_gap_ev": 5.486, "relaxation": {"converged": true, "steps": 7, "energy_change_ev": -0.106, "largest_force_left_ev_per_angstrom": 0.056}, "structure_from_the_learned_potential": {"cubic_cell_side_angstrom": 10.361, "positions_angstrom": {"La": [[1.156, 6.886, 7.509], [4.07, 9.16, 2.775], [2.92, 1.98, 0.624]], "Mg": [[8.159, 2.223, 4.586], [8.546, 9.343, 6.215], [6.41, 4.187, 6.021], [8.612, 1.776, 8.051]], "O": [[9.685, 6.981, 2.565], [5.065, 9.36, 9.811], [4.891, 3.707, 3.412], [4.319, 7.975, 5.439], [8.674, 2.669, 9.877], [1.773, 3.092, 3.852], [1.75, 6.652, 1.833], [9.688, 2.036, 3.47], [9.536, 4.429, 1.924], [5.923, 7.513, 7.552], [2.719, 5.8, 4.6], [7.7, 0.788, 5.844], [9.121, 9.765, 1.928], [1.86, 4.152, 1.11], [0.297, 5.071, 5.585], [2.818, 2.36, 6.835], [6.645, 1.635, 7.988], [8.951, 6.079, 0.083], [7.368, 6.154, 2.377], [8.258, 3.93, 5.58], [1.348, 5.886, 9.62], [10.034, 2.616, 6.918], [3.779, 5.895, 0.345], [6.231, 5.514, 10.112], [5.395, 10.061, 6.551], [2.76, 0.238, 9.015], [9.471, 5.016, 7.873], [1.814, 8.827, 3.644], [4.088, 3.292, 9.102], [3.161, 7.887, 8.669], [7.724, 8.861, 9.674], [5.531, 2.372, 5.72], [9.692, 9.051, 4.674], [1.158, 0.713, 4.839], [5.328, 3.063, 1.106], [4.405, 1.152, 2.605], [1.312, 1.064, 2.103], [6.855, 0.795, 0.343], [1.529, 2.827, 9.008], [6.412, 4.671, 7.843], [5.033, 5.41, 5.504], [1.313, 9.105, 6.399], [9.452, 0.05, 8.084], [6.984, 8.423, 5.254], [2.852, 9.161, 0.785], [4.697, 6.88, 3.187], [6.314, 8.92, 1.699], [9.072, 7.943, 7.688], [7.005, 2.054, 2.977], [0.159, 8.707, 9.791], [2.845, 4.883, 7.466]], "Si": [[2.217, 5.7, 0.626], [6.497, 9.603, 0.212], [9.216, 9.025, 8.939], [5.462, 2.399, 2.615], [2.802, 3.377, 8.117], [0.909, 1.742, 3.541], [9.636, 4.152, 6.455], [5.688, 8.46, 6.261], [0.904, 9.412, 4.847], [6.222, 1.123, 6.508], [3.426, 9.21, 9.583], [8.809, 5.874, 1.688], [4.18, 6.5, 4.68]], "Y": [[7.988, 8.346, 3.177], [4.556, 5.981, 8.595], [0.691, 8.684, 1.575], [10.248, 4.194, 9.955], [5.414, 5.355, 1.747], [1.298, 0.855, 7.4], [3.514, 3.641, 5.167], [0.896, 5.192, 3.396], [6.323, 3.17, 9.512], [8.636, 1.45, 1.519], [7.7, 6.317, 8.617]]}}, "structure_relaxed_by_dft": {"cubic_cell_side_angstrom": 10.361, "positions_angstrom": {"La": [[1.132, 6.904, 7.568], [4.063, 9.135, 2.777], [2.948, 1.977, 0.622]], "Mg": [[8.139, 2.216, 4.593], [8.522, 9.334, 6.192], [6.422, 4.171, 6.028], [8.639, 1.793, 8.052]], "O": [[9.689, 7.019, 2.527], [5.063, 9.416, 9.753], [4.924, 3.698, 3.432], [4.291, 7.933, 5.502], [8.671, 2.678, 9.883], [1.762, 3.082, 3.837], [1.776, 6.666, 1.848], [9.661, 2.042, 3.473], [9.593, 4.467, 1.921], [5.956, 7.508, 7.568], [2.749, 5.773, 4.571], [7.686, 0.768, 5.83], [9.092, 9.742, 1.907], [1.925, 4.179, 1.145], [0.285, 5.075, 5.576], [2.802, 2.382, 6.847], [6.679, 1.626, 7.984], [8.937, 6.057, 0.07], [7.388, 6.14, 2.356], [8.264, 3.895, 5.622], [1.359, 5.89, 9.654], [10.075, 2.601, 6.904], [3.809, 5.947, 0.344], [6.247, 5.467, 10.12], [5.385, 10.054, 6.581], [2.73, 0.235, 8.996], [9.498, 4.992, 7.886], [1.785, 8.855, 3.623], [4.084, 3.304, 9.099], [3.153, 7.896, 8.661], [7.721, 8.919, 9.664], [5.528, 2.359, 5.742], [9.678, 9.042, 4.666], [1.14, 0.721, 4.813], [5.304, 3.064, 1.116], [4.399, 1.146, 2.625], [1.24, 1.098, 2.056], [6.818, 0.828, 0.361], [1.528, 2.842, 9.036], [6.443, 4.652, 7.847], [5.019, 5.378, 5.552], [1.306, 9.115, 6.383], [9.473, 0.067, 8.092], [6.944, 8.42, 5.248], [2.868, 9.195, 0.774], [4.749, 6.888, 3.238], [6.286, 8.915, 1.663], [9.063, 7.955, 7.67], [6.995, 2.036, 2.978], [0.137, 8.663, 9.766], [2.82, 4.9, 7.497]], "Si": [[2.253, 5.72, 0.641], [6.477, 9.634, 0.192], [9.205, 9.036, 8.917], [5.454, 2.387, 2.616], [2.786, 3.393, 8.131], [0.877, 1.751, 3.515], [9.66, 4.136, 6.455], [5.671, 8.452, 6.282], [0.886, 9.421, 4.835], [6.227, 1.11, 6.52], [3.428, 9.224, 9.562], [8.832, 5.887, 1.677], [4.202, 6.476, 4.708]], "Y": [[7.962, 8.331, 3.147], [4.582, 5.948, 8.595], [0.676, 8.686, 1.554], [10.256, 4.198, 10.004], [5.422, 5.354, 1.753], [1.301, 0.86, 7.365], [3.518, 3.612, 5.148], [0.919, 5.194, 3.386], [6.335, 3.143, 9.519], [8.615, 1.436, 1.513], [7.703, 6.289, 8.603]]}}, "run_times": ["a learned potential's quench at 7 K/ps in LAMMPS, 4 melts to a run, 4 runs (399 atoms): 2,665 to 2,715 s each on 4 vCPUs (Intel Xeon).", "a learned potential's quench of 6 small cells in LAMMPS (82 atoms): 289 s on 4 vCPUs (AMD EPYC).", "r²SCAN relaxation, 6 runs (77 to 83 atoms): 35 to 70 s each on 16 vCPUs (Intel Xeon).", "r²SCAN single point, 6 runs (77 to 83 atoms): 8 to 15 s each on 16 vCPUs (AMD EPYC, Intel Xeon).", "HSE06 single point, 6 runs (77 to 83 atoms): 12 to 53 s each on 16 vCPUs (AMD EPYC, Intel Xeon)."]}